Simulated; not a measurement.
{"property": "nucleation of a metal on a surface: a small cluster", "metal": "Rh", "atoms": 3, "substrate": "bare Si(100), with buckled dimers (p(2×2))", "series": ["Rh clusters on bare Si(100), with buckled dimers (p(2×2)), by the number of atoms", "Clusters of 3 atoms on bare Si(100), with buckled dimers (p(2×2)), by the metal", "Clusters of 3 Rh atoms, by the substrate"], "slab": "The slab was cut from the bulk crystal, with 7 atomic layers and an H-capped back. The lowest 2 layers and their H are held. Its cell has 72 atoms. The p(2×2) buckling stands in for the real face's closely related c(4×2).", "method": "Plane-wave PAW DFT, with a dipole correction, a 2×2 k-mesh shifted off Γ and 0.03 eV of Gaussian smearing, from which the energies are extrapolated to none. r²SCAN+rVV10 (cutoff 510 eV) chose the structures. PBEsol (510 eV) and rev-vdW-DF2 (510 eV) relaxed those again wherever they give a value, with no wider search. All are on r²SCAN+rVV10's lattice. In the DFT code each final energy had a search for lower electronic states with collinear spins, which doesn't try every magnetic order. There is no spin–orbit, zero-point or thermal term, and no vibrations were calculated. The free atom is in each method's lowest state, which needn't be the real atom's.", "search": "The learned potentials PET-MAD-S v1.6.0 and PET-OMat-S v1.0.0 (with D3) and a third one relaxed 594 random, grown and altered starts, some of them as deep as the lone adatom, and any that split or came within 4.3 Å of its periodic image was dropped. r²SCAN+rVV10 at 450 eV on a 1×1 k-mesh shifted off Γ began to relax 17 of their low structures, and went on with 4, of which 3 had the full settings. A potential also chose some of the relaxations' steps, but every structure here ends on DFT's own forces (at most 0.06 eV/Å, or 0.08 in the other relaxed methods). In PBEsol the lone adatom is a lower one, at another site or spin than the one that is printed, from a separate search for its diffusion in the same cell. The clusters had no such search, so that is left out of the agreement on the binding's sign.", "definitions": "On the learned potentials most of this metal's clusters break bonds of this surface, so flat and heaped ones aren't compared. The energies are of the lowest structure that was met by relaxing clusters onto the surface, and include any reaction, so the binding against free atoms is only a lower bound. A positive binding is a gain.", "known_errors": "This method missed our own marks against measurements. In r²SCAN+rVV10, dimers' binding on metals had a median error of 47% (0.09 eV; always guessing the measured median gives 34%), too strong in 6 of 14, with the right sign in 10 of 11 changes over 0.1 eV. Lone atoms' binding, nearly all on metals, had a median error of 26% (0.53 eV; always guessing the measured median gives 15%), too strong in 21 of 26, with the right sign in 48 of 62 changes over 0.1 eV. Whether the flat cluster of six is the lower gave the observed wetting in 50 of 59 pairs, and wrongly said 'wets' in 9 and 'does not wet' in 0, while guessing that metals alone are wetted gets 50. No nitride, silica or passivated face was among these. A search of twice the effort from another seed, on 5 random pairs of this sort, ended over 0.1 eV lower for 3 of 10 structures and as much higher for 1 (by at most 0.6 eV, or 4% of that one's binding against free atoms).", "doubts": ["Some of these results are doubtful; see the notes after them."], "energies_eV": {"binding per atom, against lone adatoms": {"r²SCAN+rVV10": 1.03, "PBEsol": 0.86, "rev-vdW-DF2": 0.92}, "energy per atom over the bulk metal": {"r²SCAN+rVV10": -0.56, "PBEsol": -0.8, "rev-vdW-DF2": -0.39}, "binding per atom, against free atoms": {"r²SCAN+rVV10": 6.35, "PBEsol": 7.48, "rev-vdW-DF2": 6.5}}, "agreement_on_the_sign": {"binding per atom, against lone adatoms": "all 2 methods agree"}, "structures_in_r²SCAN+rVV10": {"surface_cell_ang": [[10.87, 0.0], [0.0, 10.87]], "lowest": {"shape": "planar", "distances_between_neighbours_ang": [2.7, 2.84], "each_atom's_nearest_in_the_slab_ang": ["Si 2.41, Si 2.42, Si 2.45, Si 2.45, Si 2.54, Si 2.61", "Si 2.38, Si 2.41, Si 2.43, Si 2.46, Si 2.48, Si 2.49", "Si 2.38, Si 2.39, Si 2.44, Si 2.45, Si 2.60, Si 2.68"], "heights_over_the_clean_slab's_highest_atom_but_H_ang": [-3.01, -1.96, -4.06], "slab_bonds_parted": {"Si–Si": 2}, "largest_move_of_a_slab_atom_but_H_ang": 0.79, "atoms'_Hirshfeld_moments_muB": [0.1, 0.0, 0.0], "moment_of_the_cell_muB": 1.0, "highest_filled_and_lowest_empty_level_on_the_mesh_from_the_vacuum_eV": [-4.8, -4.63], "binding_within_the_cluster_lifted_off_and_frozen_eV": 3.72, "binding_of_that_frozen_cluster_to_the_slab_eV": 15.33, "distance_to_its_periodic_image_ang": 8.3, "atoms_from_its_middle_ang": ["Rh 0.10 1.42 0.00", "Rh 1.37 -0.72 1.05", "Rh -1.47 -0.70 -1.05"], "nearest_slab_atoms_ang": ["Si -0.58 -2.19 0.57", "Si 0.90 -0.51 -1.27", "Si -1.76 2.43 -1.14", "Si 3.65 -0.60 1.82", "Si 0.80 2.53 2.04", "Si 0.37 0.39 2.96", "Si -1.71 -3.11 -1.33", "Si -0.33 3.81 0.31", "Si -3.12 -1.66 -2.59", "Si 1.37 -3.03 1.90", "Si 2.57 1.40 0.58", "Si -0.33 1.09 -2.55", "Si 2.15 -1.42 3.47", "Si -1.45 -0.09 1.56", "Si -3.08 1.08 0.28", "Si -1.69 -0.33 -3.92", "Si -4.43 -0.34 -1.09"]}}, "lone_adatom": {"binding_against_the_free_atom_eV": {"r²SCAN+rVV10": 5.32, "PBEsol": 6.62, "rev-vdW-DF2": 5.58}, "in_r²SCAN+rVV10": {"each_atom's_nearest_in_the_slab_ang": ["Si 2.25, Si 2.44, Si 2.44, Si 2.46, Si 2.46, Si 2.57"], "heights_over_the_clean_slab's_highest_atom_but_H_ang": [-1.64], "largest_move_of_a_slab_atom_but_H_ang": 0.15, "bader_charge_e": -0.82, "atoms'_Hirshfeld_moments_muB": [0.0], "moment_of_the_cell_muB": 0.0, "work_function_eV": 5.14}}, "free_atom's_unpaired_electrons": {"r²SCAN+rVV10": 3.0, "PBEsol": 3.0, "rev-vdW-DF2": 3.0, "HSE06+D3(BJ)": 3.0}, "bulk_metal_cohesive_energy_eV": {"r²SCAN+rVV10": 5.79, "PBEsol": 6.67, "rev-vdW-DF2": 6.11}, "clean_slab_in_r²SCAN+rVV10": {"band_edges_from_the_vacuum_on_a_2x2_mesh_through_Gamma_eV": [-5.36, -4.98]}, "other_runs": "Those of the lone adatom, the clean slab and the other references are in this pair's record of two atoms, and each smaller cluster's in its own.", "notes_on_the_results": {"doubts": ["The lone adatom lies 1.6 Å below the slab's highest atom but H, and so in the surface or a hollow of it.", "An atom of the lowest cluster of 2 lies 2.9 Å below the slab's highest atom but H, and so in the surface or a hollow of it.", "An atom of the lowest cluster lies 4.1 Å below the slab's highest atom but H, and so in the surface or a hollow of it.", "The cluster that the energies use lies wholly beneath the slab's top layer, so they say nothing of how the metal binds to this surface or wets it.", "On the learned potentials, bonds of the slab parted under 84% of the clusters of four that were let down on it. Such structures are many, so a lower one may well have been missed, for the lone adatom too.", "The program questioned the state or energy of the lone adatom in HSE06+D3(BJ) (dispersion_reference_change), the lowest cluster of 2 in HSE06+D3(BJ) (dispersion_reference_change) and the clean slab in HSE06+D3(BJ) (dispersion_reference_change)."]}, "run_times": ["relaxations with a learned potential, and not DFT, 2 runs (75 atoms): 11 to 17 s each on one shared H100.", "search for a cluster's structures on the learned potential PET-MAD-S v1.6.0 (75 atoms): 974 s on 8 vCPUs (AMD EPYC).", "search for a cluster's structures on the learned potential PET-OMat-S v1.0.0 (75 atoms): 794 s on 8 vCPUs (AMD EPYC).", "r²SCAN+rVV10 points of a first look at a cluster, in the DFT code, 6 runs (75 atoms): 97 to 261 s each on 8 vCPUs (AMD EPYC, Intel Xeon).", "r²SCAN+rVV10 points of a first look at a cluster (first steps chosen on PET-OMat-S v1.0.0, corrected to them), in the DFT code, 4 runs (75 atoms): 92 to 262 s each on 8 vCPUs (AMD EPYC, Intel Xeon).", "r²SCAN+rVV10 points of a first look at a cluster (first steps chosen on PET-MAD-S v1.6.0, corrected to them), in the DFT code, 3 runs (75 atoms): 114 to 227 s each on 8 vCPUs (AMD EPYC, Intel Xeon).", "r²SCAN+rVV10 points that relax a cluster (first steps chosen on PET-OMat-S v1.0.0, corrected to them), in the DFT code, 2 runs (75 atoms): 70 to 123 s each on 8 vCPUs (Intel Xeon).", "r²SCAN+rVV10 points that relax a cluster, with the search for lower states (first steps chosen on PET-OMat-S v1.0.0, corrected to them), in the DFT code, 2 runs (75 atoms): 325 to 330 s each on 16 vCPUs (AMD EPYC).", "search for a cluster's structures at the lone adatom's depth, on the learned potential PET-MAD-S v1.6.0, 2 runs (75 atoms): 129 to 158 s each on 16 vCPUs (AMD EPYC).", "search for a cluster's structures at the lone adatom's depth, on the learned potential PET-OMat-S v1.0.0, 2 runs (75 atoms): 99 to 119 s each on 16 vCPUs (AMD EPYC, Intel Xeon).", "r²SCAN+rVV10 points of a first look at a cluster (first steps chosen on PET-MAD-S v1.6.0, corrected to them), in the DFT code, 2 runs (75 atoms): 24 to 26 s each on one H100.", "r²SCAN+rVV10 points of a first look at a cluster (first steps chosen on PET-OMat-S v1.0.0, corrected to them), in the DFT code, 2 runs (75 atoms): 18 to 21 s each on one H100.", "r²SCAN+rVV10 points that relax a cluster (first steps chosen on PET-MAD-S v1.6.0, corrected to them), in the DFT code (75 atoms): 29 s on one H100.", "r²SCAN+rVV10 points that relax a cluster (first steps chosen on PET-OMat-S v1.0.0, corrected to them), in the DFT code (75 atoms): 18 s on one H100.", "r²SCAN+rVV10 points that relax a cluster, with the search for lower states (first steps chosen on PET-MAD-S v1.6.0, corrected to them), in the DFT code (75 atoms): 32 s on one H100.", "PBEsol points that relax a cluster, with the search for lower states (first steps chosen on PET-MAD-S v1.6.0, corrected to them), in the DFT code (75 atoms): 43 s on one H100.", "rev-vdW-DF2 points that relax a cluster, with the search for lower states (first steps chosen on PET-MAD-S v1.6.0, corrected to them), in the DFT code (75 atoms): 36 s on one H100.", "r²SCAN+rVV10 single points of a cluster lifted off its slab, with the search for lower states, in the DFT code (3 atoms): 22 s on one H100."]}